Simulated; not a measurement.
{"formula": "Sc4Ir3Pd", "space_group": "P4/mmm", "property": "plasma frequency and Fermi velocity", "method": {"name": "r²SCAN", "program": "The DFT code and BoltzTraP2 26.3.1", "known_error": "In our tests on 28 metals, its plasma frequencies missed the measured ones by 13% in the median and were mostly too high, most of all in the magnets Fe and FeSn, at 1.7 and 2.6 times the measured."}, "notes": ["BoltzTraP2 interpolated the bands from 960 irreducible k-points. The sums over the Fermi surface are at 300 K, without spin–orbit coupling. The plasma frequency is Drude's, unscreened. All electrons are taken to have one mean free path λ, which isn't calculated. Correlations that make electrons heavier are left out."], "structure": {"cell": {"a": 3.157, "c": 13.561}, "sites": [["Sc", "2g", 0, 0, 0.1222], ["Sc", "2g", 0, 0, 0.3677], ["Ir", "1c", 0.5, 0.5, 0], ["Ir", "2h", 0.5, 0.5, 0.2474], ["Pd", "1d", 0.5, 0.5, 0.5]], "relaxed_in": "r²SCAN", "starting_structure": "a guess, made by putting other elements into another crystal's structure, and relaxing or resizing it with learned potentials"}, "values": {"plasma_frequency_eV": 4.42, "rms_fermi_velocity_1e5_m_per_s": 6.38, "resistivity_times_mean_free_path_1e-16_ohm_m2": 17.4, "lowest_plasma_frequency_eV": 3.03, "highest_plasma_frequency_eV": 6.33, "resistivity_times_mean_free_path_along_best_axis_1e-16_ohm_m2": 9.14, "resistivity_times_mean_free_path_along_worst_axis_1e-16_ohm_m2": 31.6}, "ground_state": {"method": "r²SCAN", "program": "dft", "energy_above_hull_meV_per_atom": 5, "magnetic_order": "none"}, "notes_on_the_results": {"notes": ["The plasma frequency is 3.03 eV in the ab plane and 6.33 along c, with a root mean square of 4.42. On their own k-mesh, these sums have 0.31 states per eV and atom at the Fermi level.", "The resistivity times λ is 31.6 × 10⁻¹⁶ Ω m² in the ab plane and 9.14 along c, with a harmonic mean of 17.4."]}, "run_times": {"this_property": ["r²SCAN single point with band energies, 2 runs (8 atoms, 324 k-points): 16 s (bands at 77 k-points) and 17 s (bands at 162 k-points) on 4 vCPUs (AMD EPYC).", "r²SCAN single point with band energies, 5 runs (8 atoms, 324 k-points): from 6 s (bands at 320 k-points) to 20 s (bands at 960 k-points) on 16 vCPUs (AMD EPYC), summing to 57 s.", "BoltzTraP2, band interpolation and Boltzmann transport, 4 runs (8 atoms): from 10 s (7 bands, 77 irreducible k-points) to 14 s (8 bands, 960 irreducible k-points) on 4 vCPUs (AMD EPYC), summing to 44 s.", "Together these used 20 vCPU-minutes."]}}